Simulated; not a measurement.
{"formula": "CaRhB", "space_group": "P4/nmm", "property": "orbital make-up of the electronic states", "method": {"name": "r²SCAN+rVV10, with Löwdin's projections of the states", "program": "our DFT code", "known_error": "In our tests on 61 crystals, our DFT code and VASP agreed within 0.05 eV on a centre and 1 point on a share nine times in ten, but another choice of orbitals often changes a share by 10 to 60% of itself, and typically moves a centre by 0.1 eV, or by 0.3 for an early metal's d and 0.7 for a metal's p."}, "notes": ["Our DFT code projects the states on free atoms' orbitals, made orthogonal by Löwdin's method, and our own script averages over energy, so counts and shares are approximate.", "A shell's centre is the mean energy of the middle 80% of its filled states, over all its element's atoms, and its marks are the means around their 10% and 90% points. Its count includes its share of the bonds, so a formally empty shell has one too.", "Energies are from the Fermi level, and states are counted down to −12 eV, or −17 for B 2p. A shell may have gaps between its marks, so its centre is a mean and needn't be a level. Weight in a distant band can pull a mark far out, and the centre too.", "Densities of states are of both spins, and are converged to about 5%, except beside narrow peaks and in dips. Those at the Fermi level are averaged over about 0.1 eV, so beside a steep edge they take in its tail.", "The rest of the states lies in shells that aren't named, such as most elements' outer s, or in no orbital, as between the atoms. Most metals' empty p shells aren't projected on, so their neighbours' counts and shares take in part of that weight.", "The empty d shell of Ca is projected on for the shares, and not for the counts.", "The d shell of Ca is wide enough to take in part of the neighbours' states, so its weight at the Fermi level can be too high."], "caution": "The crystal's structure or ground state is in some doubt; see the notes after the results.", "structure": {"origin_choice": 2, "cell": {"a": 3.829, "c": 7.95}, "sites": [["Ca", "2c", 0.25, 0.25, 0.2977], ["Rh", "2a", 0.75, 0.25, 0], ["B", "2c", 0.25, 0.25, 0.8868]], "relaxed_in": "r²SCAN+rVV10", "starting_structure": "a guess, made by putting other elements into a structure that a learned potential had relaxed, and scaling its cell"}, "values": {"filled_shells": {"Rh 4d": {"electrons_per_atom": 8.3, "centre_eV": -3.73, "lower_mark_eV": -6.6, "upper_mark_eV": -1.6}, "B 2p": {"electrons_per_atom": 2.6, "centre_eV": -3.6, "lower_mark_eV": -5.8, "upper_mark_eV": -0.7}}, "states_at_the_fermi_level_per_eV_per_atom": 0.17, "mean_states_per_eV_per_atom_in_ranges_from_the_fermi_level": {"−1.5 to 0 eV": 0.46, "−0.3 to 0 eV": 0.18, "0 to 0.3 eV": 0.24, "0 to 1.5 eV": 0.48}, "shares_at_the_fermi_level_percent": {"Ca 3d": 33, "B 2p": 26, "Rh 4d": 22, "the rest": 18}, "states_at_the_fermi_level_per_eV_per_atom_of_its_element": {"Ca 3d": 0.17, "Rh 4d": 0.11, "B 2p": 0.13}}, "ground_state": {"method": "r²SCAN+rVV10", "program": "our DFT code", "energy_above_hull_meV_per_atom": 51, "magnetic_order": "none"}, "notes_on_the_results": {"notes": ["Within 1.5 eV of the Fermi level the density of states, per eV and atom and averaged over about 0.1 eV, is highest (1.29) at the upper end of that range. Within 1.5 eV of the Fermi level it is lowest (0.12) at +0.05 eV.", "The remaining notes are on the crystal's structure and ground state.", "The ground state's bands, in r²SCAN+rVV10, touch or overlap only slightly, and that functional can close a real gap."]}, "run_times": {"this_property": ["Our DFT code, r²SCAN+rVV10 single point with density of states, 2 runs (6 atoms, 405 k-points, 2,601-point k-mesh for the density of states): 9 s each on 16 vCPUs (AMD EPYC).", "Of these, the runs added for the analysis of the shells (methods run: r²SCAN+rVV10) used 2.4 vCPU-minutes.", "Of these, the runs added for the analysis of the Fermi level (methods run: r²SCAN+rVV10) used 2.4 vCPU-minutes.", "A calculation may also rest on runs that weren't added for it."]}}